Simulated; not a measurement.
{"material": "R-3 In₆WO₁₂(0001) on Fdd2 PtF₄(100)", "family": "junctions of semiconductors and insulators", "design": {"substrate": "PtF4", "film": "In6WO12", "fit": 1}, "method": "One abrupt interface between two stoichiometric slabs in vacuum, at 0 K, with the film strained to the substrate. Indices are on the axes of each space group's standard setting. Each crystal was relaxed beforehand in r²SCAN+rVV10 in VASP. The learned potential PET-MAD ranked its faces and endings, and with D3 chose the arrangement, and but for magnetic metals and some other magnets set the film's thinning and inner displacements and each slab's far face, which DFT holds as they are. r²SCAN+rVV10 in our DFT code (PAW, 480 eV, dipole correction) relaxed up to 6 Å on each side of the interface, and the same atoms of each slab alone, for up to three pairs of endings. The values are those of the pair with the highest work of separation less the cost of its two cuts, which is the potential's less what the bare slabs gain in DFT. Band edges are those of the unstrained bulk crystals in HSE06, plus any spin–orbit shift from r²SCAN in VASP, lined up by the atoms' potentials in each slab's middle, and followed to the interface along any field there.", "check_against_measurements": {"summary": "The valence offsets were compared with published measurements on 103 pairs, whatever face was measured, and the conduction offsets on 40, many of them derived from measured gaps. They were 0.91 and 0.93 eV off (root mean square). Half of the valence offsets were within 0.38 eV, but 19 missed by over 1 eV, and the worst by 3.9 eV. Sorted afterwards, those with a face that is said to be made neutral by a partly filled plane, or with a warning of a field, did no better than predicting no change, and those with a gap of over 6 eV were about 1.2 eV off. The work and the dipole are unchecked. About a fifth of the library was added after this comparison: most of its magnets, ordered alloys and semimetals, every crystal of over 24 atoms, and those with Pr, Nd or a noble gas.", "properties": {"valence offset": {"bar": "missed, with a mean error in a change of 0.92 eV, against a bar of 0.35 and 1.76 for predicting no change", "least_change_taken_as_resolved": "0.95 eV"}, "conduction offset": {"bar": "missed, with a mean error in a change of 0.70 eV, against a bar of 0.35 and 1.42 for predicting no change", "least_change_taken_as_resolved": "0.95 eV"}}}, "warnings": ["Nothing tests how far the two crystals would react in time, or whether this interface could be grown. Other faces, endings or oxygen contents can give very different values."], "caution": "Some of these results are doubtful; see the notes after them.", "substrate": {"formula": "PtF4", "space_group": "Fdd2", "lattice_lengths_A": [9.236, 9.595, 5.534], "face": "(100)", "cells_in_the_ending": 1, "outer_planes_before_relaxing": "F₂, Pt at 1.2 Å, F₄ at 2.3 Å (the cut goes through a plane of F₄, and leaves it partly filled, with F₂)", "on_the_relaxed_bare_face": "each element's outermost atom lies at a depth of 0.0 Å for F and 1.4 Å for Pt", "hse06_gap_eV": 3.3, "r2scan_rvv10_gap_without_spin_orbit_coupling_eV": 1.82, "spin_orbit_coupling_included": true, "bare_ionisation_energy_eV": 11.74, "bare_electron_affinity_eV": 8.43}, "film": {"formula": "In6WO12", "space_group": "R-3", "lattice_lengths_A": [9.497, 9.497, 8.948], "face": "(0001)", "cells_in_the_ending": 1, "outer_planes_before_relaxing": "O₃, O₃ at 0.5 Å, In₃W at 0.9 Å, In₃ at 1.3 Å", "on_the_relaxed_bare_face": "each element's outermost atom lies at a depth of 0.0 Å for O, 0.8 Å for W and 0.9 Å for In", "note": "The lattice lengths are the unstrained crystal's, and the bare levels the strained film's.", "hse06_gap_eV": 3.72, "r2scan_rvv10_gap_without_spin_orbit_coupling_eV": 2.7, "spin_orbit_coupling_included": true, "bare_ionisation_energy_eV": 8.0, "bare_electron_affinity_eV": 4.28}, "fit": "1 cell of In₆WO₁₂(0001) on 3 of PtF₄(100), with [1-210] along [01-3], in 79.6 Å² and 253 atoms; the film is strained by +1.0% and +0.9% in the plane and −0.7% along its normal", "values": {"valence_offset_eV": 1.31, "conduction_offset_eV": 1.73, "work_of_separation_J_per_m2": 0.86, "shortest_distance_across_A": 2.0, "interface_dipole_eV": -2.43, "alignment": "staggered (type II), with the lower conduction edge in PtF₄ and the higher valence edge in In₆WO₁₂"}, "standard_errors": {}, "definitions": {"valence_offset_eV": "The film's valence edge less the substrate's.", "conduction_offset_eV": "The film's conduction edge less the substrate's.", "work_of_separation_J_per_m2": "The energy to part the interface into two relaxed slabs, with the film still strained.", "shortest_distance_across_A": "The shortest distance between an atom of the substrate and one of the film.", "interface_dipole_eV": "How far joining raises the film's levels against the substrate's, from where a common vacuum level puts them."}, "search": ["the learned potential PET-MAD, with D3's dispersion, relaxed 32 placings, and has a work of separation of 0.88 J/m² for this one", "PtF₄ ends, before relaxing and in one cell of its face, in F₂, Pt at 1.2 Å, F₄ at 2.3 Å (the cut goes through a plane of F₄, and leaves it partly filled, with F₂)", "In₆WO₁₂ ends, before relaxing and in one cell of its face, in O₃, O₃ at 0.5 Å, In₃W at 0.9 Å, In₃ at 1.3 Å"], "other_endings": [], "bonding": "shortest distance across 2.00 Å (O–Pt, the film's atom first); contacts within 1.17 times their covalent radii and 0.7 Å of both atoms' shortest: O–Pt 1.3 per nm² at 2.00 Å, In–F 2.5 per nm² at 2.24–2.29 Å", "structure": {"cell_A": [[8.3, 4.798, 0.0], [-8.3, 4.798, 0.0], [0.0, 0.0, 53.76]], "symbols": "F F Pt F F F F Pt F F F F Pt F F F F Pt F F F F Pt F F F F Pt F F F F Pt F F F F Pt F F F F Pt F F F F Pt F F F F Pt F F F F Pt F F F F Pt F F F F Pt F F F F Pt F F F F Pt F F F F Pt F F F F Pt F F F F Pt F F F F Pt F F F F Pt F F F F Pt F F F F Pt F F F F Pt F F O O O O O O In In In W In In In O O O O O O O O O O O O In In In W In In In O O O O O O O O O O O O In In In W In In In O O O O O O O O O O O O In In In W In In In O O O O O O O O O O O O In In In W In In In O O O O O O O O O O O O In In In W In In In O O O O O O O O O O O O In In In W In In In O O O O O O", "substrate_atoms": 120, "positions_from_the_learned_potential_A": [[0.37, 4.91, 7.13], [-1.09, 7.33, 7.4], [1.18, 3.96, 8.5], [-2.73, 4.9, 8.2], [0.55, 5.49, 9.67], [-0.67, 7.75, 9.96], [2.12, 7.82, 8.89], [1.17, 7.16, 10.52], [2.78, 6.45, 11.19], [0.01, 6.48, 12.04], [-6.88, 4.07, 11.59], [-4.21, 4.08, 11.96], [-0.03, 4.8, 13.05], [1.25, 5.6, 14.19], [-1.5, 5.61, 14.19], [2.65, 8.01, 14.22], [-0.14, 8.0, 14.22], [4.12, 7.2, 15.36], [-0.14, 6.39, 16.5], [2.65, 6.38, 16.5], [-4.27, 3.98, 16.53], [1.25, 8.79, 16.53], [2.74, 4.8, 17.67], [-1.52, 5.6, 18.81], [1.26, 5.61, 18.81], [-0.12, 8.01, 18.84], [2.63, 8.0, 18.84], [1.35, 7.2, 19.98], [2.68, 6.45, 21.06], [-0.06, 6.35, 21.27], [-7.09, 4.11, 21.0], [-4.41, 4.13, 21.29], [-0.09, 4.76, 22.5], [1.03, 5.51, 23.97], [-1.9, 5.24, 23.33], [1.94, 7.92, 23.13], [-1.34, 7.08, 25.41], [2.79, 6.58, 24.32], [-3.0, 4.98, 25.88], [1.77, 7.52, 25.63], [-5.16, 4.91, 7.13], [1.68, 2.53, 7.4], [-4.35, 3.96, 8.5], [0.04, 0.1, 8.2], [-4.98, 5.49, 9.67], [2.09, 2.95, 9.96], [4.89, 3.02, 8.89], [3.94, 2.36, 10.52], [-2.75, 6.45, 11.19], [2.77, 1.69, 12.04], [4.18, 4.07, 11.59], [6.86, 4.08, 11.96], [-5.56, 4.8, 13.05], [-4.29, 5.6, 14.19], [1.26, 0.81, 14.19], [5.41, 3.21, 14.22], [2.63, 3.2, 14.22], [-1.41, 7.2, 15.36], [2.63, 1.6, 16.5], [-2.89, 6.38, 16.5], [6.8, 3.98, 16.53], [4.01, 4.0, 16.53], [-2.8, 4.8, 17.67], [1.25, 0.8, 18.81], [-4.27, 5.61, 18.81], [2.65, 3.21, 18.84], [5.4, 3.2, 18.84], [4.12, 2.4, 19.98], [-2.88, 6.41, 21.09], [2.69, 1.71, 21.25], [4.12, 4.03, 21.02], [7.0, 4.05, 21.55], [-5.82, 4.86, 22.32], [-4.5, 5.38, 23.73], [0.9, 0.7, 23.51], [5.13, 3.1, 23.29], [2.43, 2.81, 23.58], [-2.92, 6.39, 24.59], [-5.94, 5.73, 25.72], [4.44, 2.62, 25.91], [5.91, 4.91, 7.13], [-3.86, 2.53, 7.4], [6.71, 3.96, 8.5], [2.81, 4.9, 8.2], [6.08, 5.49, 9.67], [-3.44, 2.95, 9.96], [-0.65, 3.02, 8.89], [-1.59, 2.36, 10.52], [0.02, 1.65, 11.19], [-2.76, 1.69, 12.04], [-1.35, 4.07, 11.59], [1.32, 4.08, 11.96], [5.5, 4.8, 13.05], [6.78, 5.6, 14.19], [4.03, 5.61, 14.19], [-0.12, 3.21, 14.22], [-2.9, 3.2, 14.22], [1.35, 2.4, 15.36], [5.4, 6.39, 16.5], [-0.12, 1.59, 16.5], [1.26, 3.98, 16.53], [-1.52, 4.0, 16.53], [8.27, 4.8, 17.67], [4.01, 5.6, 18.81], [6.8, 5.61, 18.81], [-2.89, 3.21, 18.84], [-0.14, 3.2, 18.84], [-1.41, 2.4, 19.98], [-0.1, 1.68, 21.11], [-2.8, 1.65, 21.27], [-1.39, 3.99, 21.17], [1.41, 4.15, 21.53], [5.46, 4.79, 22.34], [6.51, 5.58, 23.68], [3.69, 5.43, 23.01], [-0.23, 3.25, 23.82], [-4.01, 2.85, 24.67], [1.15, 2.15, 24.87], [3.6, 5.41, 25.6], [1.7, 3.61, 26.0], [0.41, 3.52, 46.63], [-1.06, 1.11, 46.63], [-2.42, 3.59, 46.63], [-5.33, 6.34, 46.19], [4.25, 4.69, 46.19], [-1.97, 6.81, 46.19], [6.24, 4.16, 45.74], [-3.42, 5.34, 45.74], [2.43, 3.53, 45.74], [-1.02, 2.74, 45.81], [-0.17, 6.2, 45.29], [-6.75, 5.09, 45.29], [3.88, 6.55, 45.29], [-4.89, 3.8, 45.16], [1.83, 5.58, 45.16], [0.0, 8.45, 45.16], [-2.37, 1.76, 44.53], [-1.2, 4.41, 44.53], [0.5, 2.06, 44.53], [5.89, 3.61, 43.68], [-3.72, 5.92, 43.67], [3.07, 3.5, 43.68], [0.1, 6.43, 43.14], [-6.69, 4.73, 43.14], [3.54, 6.67, 43.14], [-4.75, 4.08, 42.84], [2.0, 5.32, 42.84], [-0.31, 8.44, 42.84], [4.51, 2.75, 42.6], [5.51, 6.22, 42.44], [-1.28, 4.94, 42.44], [1.01, 1.88, 42.44], [0.64, 3.9, 42.08], [-0.86, 0.73, 42.07], [-2.85, 3.61, 42.08], [-5.1, 6.61, 41.58], [4.37, 4.35, 41.58], [-2.32, 6.87, 41.58], [-5.24, 3.68, 40.73], [1.9, 5.94, 40.73], [0.29, 8.21, 40.73], [-2.68, 1.61, 40.21], [-1.18, 4.75, 40.21], [0.8, 1.88, 40.21], [0.77, 4.1, 39.87], [-0.74, 0.52, 39.87], [-3.09, 3.62, 39.87], [1.75, 7.54, 39.67], [-5.57, 6.19, 39.47], [4.24, 4.97, 39.48], [-1.72, 6.67, 39.48], [6.17, 3.89, 39.13], [-3.63, 5.53, 39.13], [2.7, 3.62, 39.13], [0.44, 6.61, 38.61], [-6.7, 4.35, 38.62], [3.21, 6.87, 38.62], [0.3, 3.68, 37.77], [-0.87, 1.14, 37.77], [-2.48, 3.42, 37.77], [-5.44, 6.4, 37.25], [4.36, 4.75, 37.25], [-1.97, 6.68, 37.25], [6.3, 4.1, 36.91], [-3.51, 5.32, 36.91], [2.45, 3.62, 36.91], [-1.02, 2.75, 36.71], [-0.04, 6.19, 36.51], [-6.83, 4.97, 36.51], [3.81, 6.67, 36.51], [-4.89, 3.89, 36.17], [1.91, 5.53, 36.17], [-0.07, 8.41, 36.17], [-2.33, 1.81, 35.65], [-1.17, 4.35, 35.66], [0.44, 2.07, 35.65], [5.83, 3.68, 34.8], [-3.64, 5.94, 34.81], [3.05, 3.42, 34.81], [0.09, 6.4, 34.29], [-6.71, 4.75, 34.29], [3.57, 6.68, 34.29], [-4.76, 4.1, 33.95], [2.02, 5.32, 33.95], [-0.32, 8.42, 33.95], [4.51, 2.75, 33.75], [5.49, 6.19, 33.55], [-1.29, 4.97, 33.55], [1.05, 1.87, 33.55], [0.64, 3.89, 33.21], [-0.86, 0.74, 33.21], [-2.84, 3.62, 33.21], [-5.1, 6.61, 32.69], [4.37, 4.35, 32.69], [-2.32, 6.87, 32.69], [-5.21, 3.65, 31.87], [1.82, 5.94, 31.87], [0.32, 8.27, 31.88], [-2.64, 1.61, 31.31], [-1.19, 4.76, 31.34], [0.8, 1.87, 31.37], [0.75, 4.07, 31.0], [-0.71, 0.51, 30.96], [-3.14, 3.63, 31.01], [1.72, 7.52, 30.79], [-5.61, 6.21, 30.58], [4.28, 4.98, 30.58], [-1.75, 6.64, 30.55], [6.19, 3.88, 30.25], [-3.66, 5.55, 30.25], [2.72, 3.64, 30.32], [0.38, 6.69, 29.74], [-6.66, 4.36, 29.78], [3.24, 6.82, 29.8], [0.37, 3.43, 28.96], [-0.74, 1.04, 28.81], [-2.35, 3.59, 28.94], [2.77, 1.67, 28.34], [4.37, 4.69, 28.3], [-2.05, 6.63, 28.28], [6.36, 4.14, 28.05], [-3.66, 5.33, 28.04], [2.39, 3.71, 28.13], [-1.1, 2.8, 27.8], [-0.08, 6.24, 27.51], [-6.94, 4.94, 27.67], [3.71, 6.68, 27.6], [-5.03, 3.9, 27.5], [1.87, 5.64, 27.59], [-0.12, 8.33, 27.29], [-2.52, 1.93, 27.01], [-0.77, 4.26, 26.79], [0.11, 1.65, 26.48]], "relaxed_positions_A": [[0.37, 4.91, 7.13], [-1.09, 7.33, 7.4], [1.18, 3.96, 8.5], [-2.73, 4.9, 8.2], [0.55, 5.49, 9.67], [-0.67, 7.75, 9.96], [2.12, 7.82, 8.89], [1.17, 7.16, 10.52], [2.78, 6.45, 11.19], [0.01, 6.48, 12.04], [-6.88, 4.07, 11.59], [-4.21, 4.08, 11.96], [-0.03, 4.8, 13.05], [1.25, 5.6, 14.19], [-1.5, 5.61, 14.19], [2.65, 8.01, 14.22], [-0.14, 8.0, 14.22], [4.12, 7.2, 15.36], [-0.14, 6.39, 16.5], [2.65, 6.38, 16.5], [-4.27, 3.98, 16.53], [1.25, 8.79, 16.53], [2.74, 4.8, 17.67], [-1.52, 5.6, 18.81], [1.26, 5.61, 18.81], [-0.12, 8.01, 18.84], [2.63, 8.0, 18.84], [1.35, 7.2, 19.98], [2.68, 6.43, 21.06], [-0.03, 6.38, 21.27], [-7.11, 4.1, 20.99], [-4.42, 4.11, 21.21], [-0.04, 4.76, 22.5], [1.09, 5.51, 24.0], [-1.79, 5.2, 23.44], [1.97, 7.91, 23.07], [-1.34, 7.1, 25.45], [2.82, 6.6, 24.28], [-3.15, 5.1, 25.82], [1.77, 7.59, 25.5], [-5.16, 4.91, 7.13], [1.68, 2.53, 7.4], [-4.35, 3.96, 8.5], [0.04, 0.1, 8.2], [-4.98, 5.49, 9.67], [2.09, 2.95, 9.96], [4.89, 3.02, 8.89], [3.94, 2.36, 10.52], [-2.75, 6.45, 11.19], [2.77, 1.69, 12.04], [4.18, 4.07, 11.59], [6.86, 4.08, 11.96], [-5.56, 4.8, 13.05], [-4.29, 5.6, 14.19], [1.26, 0.81, 14.19], [5.41, 3.21, 14.22], [2.63, 3.2, 14.22], [-1.41, 7.2, 15.36], [2.63, 1.6, 16.5], [-2.89, 6.38, 16.5], [6.8, 3.98, 16.53], [4.01, 4.0, 16.53], [-2.8, 4.8, 17.67], [1.25, 0.8, 18.81], [-4.27, 5.61, 18.81], [2.65, 3.21, 18.84], [5.4, 3.2, 18.84], [4.12, 2.4, 19.98], [-2.89, 6.42, 21.11], [2.67, 1.69, 21.19], [4.1, 4.0, 21.05], [6.98, 4.19, 21.24], [-5.79, 4.85, 22.28], [-4.37, 5.42, 23.53], [0.97, 0.68, 23.47], [5.85, 3.14, 23.23], [2.48, 2.8, 23.47], [-2.88, 6.47, 24.53], [-5.84, 5.76, 25.65], [4.45, 2.83, 25.69], [5.91, 4.91, 7.13], [-3.86, 2.53, 7.4], [6.71, 3.96, 8.5], [2.81, 4.9, 8.2], [6.08, 5.49, 9.67], [-3.44, 2.95, 9.96], [-0.65, 3.02, 8.89], [-1.59, 2.36, 10.52], [0.02, 1.65, 11.19], [-2.76, 1.69, 12.04], [-1.35, 4.07, 11.59], [1.32, 4.08, 11.96], [5.5, 4.8, 13.05], [6.78, 5.6, 14.19], [4.03, 5.61, 14.19], [-0.12, 3.21, 14.22], [-2.9, 3.2, 14.22], [1.35, 2.4, 15.36], [5.4, 6.39, 16.5], [-0.12, 1.59, 16.5], [1.26, 3.98, 16.53], [-1.52, 4.0, 16.53], [8.27, 4.8, 17.67], [4.01, 5.6, 18.81], [6.8, 5.61, 18.81], [-2.89, 3.21, 18.84], [-0.14, 3.2, 18.84], [-1.41, 2.4, 19.98], [-0.1, 1.71, 21.13], [-2.9, 1.66, 21.16], [-1.38, 3.99, 21.16], [1.42, 4.16, 21.49], [5.52, 4.82, 22.24], [6.63, 5.69, 23.47], [3.78, 5.35, 23.06], [-0.17, 3.24, 23.83], [-3.97, 2.9, 24.49], [1.25, 2.17, 24.82], [3.65, 5.46, 25.55], [1.76, 3.63, 25.94], [0.42, 3.52, 46.58], [-1.06, 1.11, 46.58], [-2.41, 3.58, 46.58], [-5.32, 6.33, 46.14], [4.26, 4.68, 46.14], [-1.96, 6.8, 46.14], [6.25, 4.15, 45.69], [-3.41, 5.33, 45.69], [2.44, 3.52, 45.69], [-1.01, 2.73, 45.76], [-0.17, 6.19, 45.24], [-6.74, 5.08, 45.24], [3.89, 6.54, 45.24], [-4.89, 3.79, 45.11], [1.84, 5.57, 45.11], [0.01, 8.45, 45.11], [-2.36, 1.75, 44.48], [-1.19, 4.4, 44.48], [0.51, 2.05, 44.48], [5.89, 3.6, 43.63], [-3.71, 5.91, 43.62], [3.08, 3.49, 43.62], [0.11, 6.42, 43.09], [-6.68, 4.73, 43.09], [3.55, 6.66, 43.09], [-4.74, 4.07, 42.79], [2.01, 5.31, 42.79], [-0.3, 8.43, 42.79], [4.52, 2.74, 42.55], [5.52, 6.21, 42.39], [-1.27, 4.94, 42.39], [1.02, 1.87, 42.39], [0.65, 3.89, 42.03], [-0.85, 0.72, 42.02], [-2.84, 3.6, 42.03], [-5.09, 6.6, 41.53], [4.37, 4.34, 41.53], [-2.31, 6.86, 41.53], [-5.23, 3.67, 40.68], [1.91, 5.93, 40.68], [0.29, 8.21, 40.68], [-2.67, 1.6, 40.16], [-1.17, 4.75, 40.16], [0.81, 1.87, 40.16], [0.78, 4.09, 39.82], [-0.73, 0.51, 39.82], [-3.08, 3.61, 39.82], [1.76, 7.54, 39.62], [-5.57, 6.18, 39.42], [4.25, 4.97, 39.43], [-1.71, 6.66, 39.43], [6.18, 3.88, 39.08], [-3.62, 5.53, 39.08], [2.7, 3.61, 39.08], [0.44, 6.6, 38.56], [-6.69, 4.34, 38.57], [3.22, 6.86, 38.57], [0.3, 3.67, 37.72], [-0.86, 1.13, 37.72], [-2.47, 3.41, 37.72], [-5.43, 6.4, 37.2], [4.37, 4.75, 37.2], [-1.96, 6.67, 37.2], [6.31, 4.09, 36.86], [-3.5, 5.31, 36.86], [2.46, 3.61, 36.86], [-1.01, 2.74, 36.66], [-0.03, 6.18, 36.46], [-6.82, 4.97, 36.46], [3.82, 6.66, 36.46], [-4.88, 3.88, 36.12], [1.92, 5.53, 36.12], [-0.06, 8.41, 36.12], [-2.32, 1.81, 35.6], [-1.16, 4.34, 35.61], [0.45, 2.07, 35.6], [5.84, 3.67, 34.75], [-3.63, 5.93, 34.75], [3.06, 3.41, 34.76], [0.1, 6.4, 34.24], [-6.7, 4.75, 34.24], [3.58, 6.67, 34.24], [-4.75, 4.09, 33.9], [2.03, 5.31, 33.89], [-0.31, 8.41, 33.9], [4.52, 2.74, 33.7], [5.5, 6.18, 33.5], [-1.28, 4.97, 33.5], [1.06, 1.86, 33.5], [0.65, 3.88, 33.16], [-0.85, 0.73, 33.15], [-2.83, 3.61, 33.16], [-5.09, 6.6, 32.64], [4.37, 4.34, 32.64], [-2.31, 6.86, 32.64], [-5.22, 3.64, 31.81], [1.84, 5.93, 31.81], [0.32, 8.25, 31.82], [-2.63, 1.59, 31.26], [-1.18, 4.74, 31.29], [0.81, 1.87, 31.3], [0.76, 4.07, 30.94], [-0.71, 0.51, 30.91], [-3.1, 3.61, 30.95], [1.74, 7.53, 30.76], [-5.59, 6.2, 30.54], [4.28, 4.97, 30.54], [-1.74, 6.63, 30.53], [6.2, 3.87, 30.21], [-3.65, 5.53, 30.23], [2.73, 3.63, 30.26], [0.38, 6.64, 29.72], [-6.68, 4.36, 29.72], [3.25, 6.82, 29.76], [0.38, 3.46, 28.87], [-0.78, 1.08, 28.75], [-2.35, 3.54, 28.87], [2.81, 1.66, 28.29], [4.41, 4.69, 28.25], [-2.04, 6.63, 28.25], [6.38, 4.1, 28.03], [-3.62, 5.29, 28.04], [2.42, 3.7, 28.08], [-1.1, 2.77, 27.69], [-0.05, 6.22, 27.55], [-6.89, 4.93, 27.6], [3.74, 6.68, 27.6], [-5.0, 3.89, 27.44], [1.9, 5.64, 27.51], [-0.09, 8.33, 27.27], [-2.52, 1.98, 26.86], [-0.79, 4.29, 26.75], [0.19, 1.66, 26.44]], "largest_force_eV_per_A": 0.15}, "notes_on_the_results": {"warnings": ["Alone, the slab of PtF₄ has states deep in its gap, as a face that isn't fully reconstructed does. Its bare levels, the dipole and the work may therefore be far from a real surface's, and so may the line-up where the crystals hardly bond.", "The slab of In₆WO₁₂ carries a field, by which its levels are put 0.14 eV higher at the interface than in its middle. The values are less sure for that.", "The joined cell has next to no gap in r²SCAN, so the offsets depend on how the states there are filled.", "The joined cell has rearranged, moving an atom of F in PtF₄ by 3.3 Å, and another search could end elsewhere.", "Alone, the slab of PtF₄ has rearranged, moving an atom of F by 2.2 Å. Its bare levels are that slab's, and the work is measured against it."]}, "run_times": ["structure search with the learned potential PET-MAD and D3 (253 atoms): 1,095 s on 16 vCPUs (AMD EPYC).", "r²SCAN+rVV10 potentials and edges of a bulk crystal in our DFT code, 2 runs (10 to 19 atoms): 9 to 12 s each on 16 vCPUs (AMD EPYC, Intel Xeon).", "HSE06 band edges of a bulk crystal in our DFT code (10 atoms): 19 s on 16 vCPUs (AMD EPYC).", "HSE06 band edges of a bulk crystal in our DFT code (19 atoms): 12 s on 60 vCPUs (AMD EPYC).", "r²SCAN+rVV10 relaxation of a slab in our DFT code, 3 runs (120 to 253 atoms): 94 to 2,713 s each on 16 vCPUs (AMD EPYC, Intel Xeon).", "r²SCAN+rVV10 single point of a slab in our DFT code (253 atoms): 1,129 s on 60 vCPUs (Intel Xeon).", "r²SCAN+rVV10 single point of a slab in our DFT code, 2 runs (120 to 133 atoms): 165 to 366 s each on 16 vCPUs (Intel Xeon)."]}